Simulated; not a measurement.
{"series": "The 180° wall on (100), with the tetragonal pattern reversed and the polar layers in register, moving so that the threefold oxygens pass through the cations' plane, into the next tetrahedron along c, with Y in place of a cation paired with a vacancy of O, with a charge of +1, at (0, 0, 0) and (0.25, −0.25, −0.25) of the non-polar parent's cell, in a supercell of 192 sites", "what_changes": "the crystal", "about": "These values are gathered from the members' own records, and the series may have further members that aren't given here. A pair of members is compared in the methods that have both. The methods disagree on it if two put it in opposite orders, each by more than any stated margin, and it's otherwise too close to tell if one is within that margin. Signs are counted likewise. A percentage is null where the mean size is within the margin. Agreement between methods doesn't show that they're right.", "quantities": [{"quantity": "the defect's binding energy to the wall, in eV", "methods_and_checks": ["Plane-wave PAW DFT at 0 K in the DFT code. The structures are r²SCAN+rVV10's, and the other methods are single points on those, scaled to their own lattices. No measured binding energy was found. In cells of 1.5 to 2.25 times the area, those of 54 cases in wurtzites changed on average by 7% of their mean size (one more took another form), three in PbTiO₃ by 27% and nine in HfO₂ by 23%."], "members": [{"member": "HfO₂", "note": "In 1 of the 7 relaxed structures, which are marked below, a host atom lies over 1 Å from its place in the clean cell, so the defect has changed its form there. Any value that rests on them includes that change, which in so narrow a cell can take in a whole layer of oxygen. Such a layer can be half reversed, so the wall's stated distances are then only nominal, a lower form at one place may have been refused as another's, and one step's barrier isn't like for like with other defects'. At 3 of its places the flat wall was no minimum, and all or part of it moved with no barrier. At its lowest place the wall is partway through a step. Holding it there costs more for a larger area, so the binding depends on the defects' spacing.", "r²SCAN+rVV10": 0.961, "r²SCAN": 1.008, "PBEsol": 0.924, "LDA": 0.901, "HSE06": 1.052}, {"member": "Hf₀.₅Zr₀.₅O₂ (ordered, in planes that alternate along c)", "note": "In 1 of the 7 relaxed structures, which are marked below, a host atom lies over 1 Å from its place in the clean cell, so the defect has changed its form there. Any value that rests on them includes that change, which in so narrow a cell can take in a whole layer of oxygen. Such a layer can be half reversed, so the wall's stated distances are then only nominal, a lower form at one place may have been refused as another's, and one step's barrier isn't like for like with other defects'. At 3 of its places the flat wall was no minimum, and all or part of it moved with no barrier. At its lowest place the wall is partway through a step. Holding it there costs more for a larger area, so the binding depends on the defects' spacing.", "r²SCAN+rVV10": 0.91, "r²SCAN": 0.959, "PBEsol": 0.881, "LDA": 0.859, "HSE06": 1.014}, {"member": "ZrO₂", "note": "At 2 of its places the flat wall was no minimum, and all or part of it moved with no barrier. At its lowest place the wall is partway through a step. Holding it there costs more for a larger area, so the binding depends on the defects' spacing.", "r²SCAN+rVV10": 0.858, "r²SCAN": 0.906, "PBEsol": 0.829, "LDA": 0.8, "HSE06": 0.968}], "agreement": {"margin": 0.02, "all methods": {"on_each_member's_sign": {"agree": 3, "disagree": 0}, "on_each_pair's_order": {"agree": 3, "disagree": 0}}, "r²SCAN against r²SCAN+rVV10": {"on_each_member's_sign": {"agree": 3, "disagree": 0}, "on_each_pair's_order": {"agree": 3, "disagree": 0}, "mean_difference": 0.048, "mean_absolute_difference_as_percent_of_the_mean_size": 5.3, "mean_absolute_difference_in_changes_between_members_as_percent_of_their_mean_size": 1.9}, "PBEsol against r²SCAN+rVV10": {"on_each_member's_sign": {"agree": 3, "disagree": 0}, "on_each_pair's_order": {"agree": 3, "disagree": 0}, "mean_difference": -0.0317, "mean_absolute_difference_as_percent_of_the_mean_size": 3.5, "mean_absolute_difference_in_changes_between_members_as_percent_of_their_mean_size": 7.8}, "LDA against r²SCAN+rVV10": {"on_each_member's_sign": {"agree": 3, "disagree": 0}, "on_each_pair's_order": {"agree": 3, "disagree": 0}, "mean_difference": -0.0563, "mean_absolute_difference_as_percent_of_the_mean_size": 6.2, "mean_absolute_difference_in_changes_between_members_as_percent_of_their_mean_size": 8.7}, "HSE06 against r²SCAN+rVV10": {"on_each_member's_sign": {"agree": 3, "disagree": 0}, "on_each_pair's_order": {"agree": 3, "disagree": 0}, "mean_difference": 0.102, "mean_absolute_difference_as_percent_of_the_mean_size": 11.2, "mean_absolute_difference_in_changes_between_members_as_percent_of_their_mean_size": 18.4}}}, {"quantity": "the highest climb to pass the defect, in the harder direction, less the clean wall's barrier, in eV", "methods_and_checks": ["Plane-wave PAW DFT at 0 K in the DFT code. The structures are r²SCAN+rVV10's, and the other methods are single points on those, scaled to their own lattices. These barriers are for a periodic cell, and none has been checked against a measurement. In AlN eight defects' effects on one changed by 100% of their mean size, on average, in a cell of twice the area."], "members": [{"member": "HfO₂", "note": "In 1 of the 7 relaxed structures, which are marked below, a host atom lies over 1 Å from its place in the clean cell, so the defect has changed its form there. Any value that rests on them includes that change, which in so narrow a cell can take in a whole layer of oxygen. Such a layer can be half reversed, so the wall's stated distances are then only nominal, a lower form at one place may have been refused as another's, and one step's barrier isn't like for like with other defects'. At 3 of its places the flat wall was no minimum, and all or part of it moved with no barrier. At its lowest place the wall is partway through a step. Holding it there costs more for a larger area, so the binding depends on the defects' spacing. Switching carries one part of the defect along, and a wall that leaves it behind wasn't calculated.", "r²SCAN+rVV10": 1.238, "r²SCAN": 1.241, "PBEsol": 1.152, "LDA": 1.161, "HSE06": 1.281}, {"member": "Hf₀.₅Zr₀.₅O₂ (ordered, in planes that alternate along c)", "note": "In 1 of the 7 relaxed structures, which are marked below, a host atom lies over 1 Å from its place in the clean cell, so the defect has changed its form there. Any value that rests on them includes that change, which in so narrow a cell can take in a whole layer of oxygen. Such a layer can be half reversed, so the wall's stated distances are then only nominal, a lower form at one place may have been refused as another's, and one step's barrier isn't like for like with other defects'. At 3 of its places the flat wall was no minimum, and all or part of it moved with no barrier. At its lowest place the wall is partway through a step. Holding it there costs more for a larger area, so the binding depends on the defects' spacing. Switching carries one part of the defect along, and a wall that leaves it behind wasn't calculated.", "r²SCAN+rVV10": 1.187, "r²SCAN": 1.199, "PBEsol": 1.113, "LDA": 1.122, "HSE06": 1.247}, {"member": "ZrO₂", "note": "At 2 of its places the flat wall was no minimum, and all or part of it moved with no barrier. At its lowest place the wall is partway through a step. Holding it there costs more for a larger area, so the binding depends on the defects' spacing. Band 2 has a well on its way. Between its images the highest climbs, upwards and downwards, are 0.30 and 0.99 eV in r²SCAN+rVV10, while the other values count only its top and its ends. Switching carries one part of the defect along, and a wall that leaves it behind wasn't calculated.", "r²SCAN+rVV10": 1.086, "r²SCAN": 1.118, "PBEsol": 1.028, "LDA": 1.021, "HSE06": 1.181}], "agreement": {"margin": 0.02, "all methods": {"on_each_member's_sign": {"agree": 3, "disagree": 0}, "on_each_pair's_order": {"agree": 3, "disagree": 0}}, "r²SCAN against r²SCAN+rVV10": {"on_each_member's_sign": {"agree": 3, "disagree": 0}, "on_each_pair's_order": {"agree": 3, "disagree": 0}, "mean_difference": 0.0157, "mean_absolute_difference_as_percent_of_the_mean_size": 1.3, "mean_absolute_difference_in_changes_between_members_as_percent_of_their_mean_size": 19.1}, "PBEsol against r²SCAN+rVV10": {"on_each_member's_sign": {"agree": 3, "disagree": 0}, "on_each_pair's_order": {"agree": 3, "disagree": 0}, "mean_difference": -0.0727, "mean_absolute_difference_as_percent_of_the_mean_size": 6.2, "mean_absolute_difference_in_changes_between_members_as_percent_of_their_mean_size": 18.4}, "LDA against r²SCAN+rVV10": {"on_each_member's_sign": {"agree": 3, "disagree": 0}, "on_each_pair's_order": {"agree": 3, "disagree": 0}, "mean_difference": -0.069, "mean_absolute_difference_as_percent_of_the_mean_size": 5.9, "mean_absolute_difference_in_changes_between_members_as_percent_of_their_mean_size": 7.9}, "HSE06 against r²SCAN+rVV10": {"on_each_member's_sign": {"agree": 3, "disagree": 0}, "on_each_pair's_order": {"agree": 3, "disagree": 0}, "mean_difference": 0.066, "mean_absolute_difference_as_percent_of_the_mean_size": 5.6, "mean_absolute_difference_in_changes_between_members_as_percent_of_their_mean_size": 34.2}}}]}